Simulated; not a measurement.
{"material": "MgNiSb", "structure_type": "space group F-43m", "space_group": "F-43m (216)", "method": "Plane-wave PAW DFT, on a perfect, fully ordered crystal. r²SCAN, PBEsol and RPBE each relaxed it at 0 K within its space group, and searched its primitive cell for a lower electronic or magnetic state. Each keeps its own lattice. The main method is r²SCAN, whose lattice and moments any further method takes, with no such search. Spin–orbit coupling is left out unless it's named. The values are thermal means at 295 K over the interpolated bands' Fermi surface, of both spins. ρλ is the resistivity times the mean free path if every state has the same path, and at equal specularity and reflection a lower one usually means that walls and grain boundaries cost less. Its mean is that of the mean conductivity. The ballistic conductance is per area of the named plane. Sheets are counted in the double-zone scheme where the space group sticks bands together. A separate HSE06 run did search for a lower state, and the doubts give its result. These values have no lab check of their own.", "conventional_cell_by_method": {"r²SCAN": {"a_A": 6.0334}, "PBEsol": {"a_A": 6.01}, "RPBE": {"a_A": 6.1499}}, "primitive_cell_in_r²SCAN": {"vectors_A": [[0.0, 3.0167, 3.0167], [3.0167, 0.0, 3.0167], [3.0167, 3.0167, 0.0]], "fractional_sites": [["Mg", 0.0, 0.0, 0.0], ["Ni", 0.25, 0.25, 0.25], ["Sb", 0.5, 0.5, 0.5]]}, "by_method": {"r²SCAN": {"rho_lambda_1e-16_ohm_m2": 10.5, "ballistic_conductance_1e15_S_m2": {"(001)": 0.709, "(110)": 0.697, "(111)": 0.738, "mean over all planes": 0.716}, "area_of_both_spins_per_A2": 29.2, "mean_speed_1e5_m_s": 7.41, "states_per_eV_and_atom": 0.472}, "PBEsol": {"rho_lambda_1e-16_ohm_m2": 10.3, "ballistic_conductance_1e15_S_m2": {"(001)": 0.725, "(110)": 0.708, "(111)": 0.747, "mean over all planes": 0.728}, "area_of_both_spins_per_A2": 29.7, "mean_speed_1e5_m_s": 7.37, "states_per_eV_and_atom": 0.475}, "RPBE": {"rho_lambda_1e-16_ohm_m2": 10.8, "ballistic_conductance_1e15_S_m2": {"(001)": 0.692, "(110)": 0.675, "(111)": 0.71, "mean over all planes": 0.693}, "area_of_both_spins_per_A2": 28.3, "mean_speed_1e5_m_s": 6.87, "states_per_eV_and_atom": 0.519}, "r²SCAN with spin–orbit coupling": {"rho_lambda_1e-16_ohm_m2": 10.7, "ballistic_conductance_1e15_S_m2": {"(001)": 0.687, "(110)": 0.682, "(111)": 0.725, "mean over all planes": 0.699}, "area_of_both_spins_per_A2": 28.5, "mean_speed_1e5_m_s": 7.26, "states_per_eV_and_atom": 0.473}, "LAK": {"rho_lambda_1e-16_ohm_m2": 10.5, "ballistic_conductance_1e15_S_m2": {"(001)": 0.704, "(110)": 0.694, "(111)": 0.737, "mean over all planes": 0.713}, "area_of_both_spins_per_A2": 29.1, "mean_speed_1e5_m_s": 7.47, "states_per_eV_and_atom": 0.467}, "TASK": {"rho_lambda_1e-16_ohm_m2": 10.6, "ballistic_conductance_1e15_S_m2": {"(001)": 0.699, "(110)": 0.693, "(111)": 0.733, "mean over all planes": 0.71}, "area_of_both_spins_per_A2": 28.9, "mean_speed_1e5_m_s": 7.5, "states_per_eV_and_atom": 0.466}, "HSE06": {"rho_lambda_1e-16_ohm_m2": 10.4, "ballistic_conductance_1e15_S_m2": {"(001)": 0.711, "(110)": 0.699, "(111)": 0.741, "mean over all planes": 0.718}, "area_of_both_spins_per_A2": 29.3, "mean_speed_1e5_m_s": 9.27, "states_per_eV_and_atom": 0.377}}, "mean_rho_lambda": {"range_across_methods_as_percent_of_their_mean": 4.9, "over_copper's_in_the_same_functional": {"r²SCAN": 1.59, "PBEsol": 1.58, "RPBE": 1.56, "r²SCAN with spin–orbit coupling": 1.63, "LAK": 1.6, "TASK": 1.61, "HSE06": 1.59}}, "sheets_in_r²SCAN_at_0_K_with_at_least_1_percent_of_the_area": [{"copies": 1, "form": "open", "percent_of_the_area": 53.0, "mean_speed_1e5_m_s": 6.7}, {"copies": 1, "form": "open", "percent_of_the_area": 37.0, "mean_speed_1e5_m_s": 7.82}, {"copies": 1, "form": "closed, around holes", "percent_of_the_area": 10.0, "mean_speed_1e5_m_s": 9.37}], "percent_of_the_projected_states_within_0.1_eV_of_the_Fermi_level_in_r²SCAN": {"Mg s": 1, "Mg p": 4, "Ni s": 2, "Ni p": 8, "Ni d": 41, "Sb s": 2, "Sb p": 42}, "notes_on_the_results": {"doubts": ["In HSE06 the program warned of a possible lower state, with a gap or unpaired spins, though true metals can get that warning too. A search of the primitive cell found none."]}, "run_times": ["r²SCAN relaxation of the crystal, with a search for lower electronic states, in the DFT code (3 atoms): 18 s on 32 vCPUs (AMD EPYC).", "PBEsol relaxation of the crystal, with a search for lower electronic states, in the DFT code (3 atoms): 41 s on 32 vCPUs (Intel Xeon).", "RPBE relaxation of the crystal, with a search for lower electronic states, in the DFT code (3 atoms): 33 s on 32 vCPUs (AMD EPYC 9755).", "r²SCAN Fermi surface, in the DFT code (3 atoms): 18 s on 16 vCPUs (AMD EPYC 9755).", "PBEsol Fermi surface, in the DFT code (3 atoms): 12 s on 16 vCPUs (Intel Xeon).", "RPBE Fermi surface, in the DFT code (3 atoms): 8 s on 16 vCPUs (Intel Xeon).", "r²SCAN with spin–orbit coupling Fermi surface, in the DFT code (3 atoms): 18 s on 16 vCPUs (Intel Xeon).", "LAK Fermi surface, in the DFT code (3 atoms): 21 s on 16 vCPUs (Intel Xeon).", "TASK Fermi surface, in the DFT code (3 atoms): 19 s on 16 vCPUs (Intel Xeon).", "HSE06 Fermi surface, in the DFT code (3 atoms): 17 s on 16 vCPUs (AMD EPYC).", "HSE06 Fermi surface after a search for lower electronic states, in the DFT code (3 atoms): 243 s on 16 vCPUs (Intel Xeon)."]}